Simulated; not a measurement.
{"series": "Adsorption of the dimethylaminosilanes on bare α-quartz SiO₂(0001), closed by siloxane bridges", "what_changes": "the number of amino groups", "about": "These values are gathered from the members' own records, and the series may have further members that aren't given here. A pair of members is compared in the methods that have both. The methods disagree on it if two put it in opposite orders, each by more than any stated margin, and it's otherwise too close to tell if one is within that margin. Signs are counted likewise. A percentage is null where the mean size is within the margin. Agreement between methods doesn't show that they're right.", "quantities": [{"quantity": "adsorption energy, in eV", "methods_and_checks": ["Plane-wave PAW DFT, with one adsorbate in a periodic slab's cell. A learned potential proposed the poses, r²SCAN+rVV10 relaxed the best, and the other functionals took its lowest structure, which they relaxed again on metals and left as it was elsewhere, so another form may be lower in them. Each value is for the lowest structure found in which the adsorbate stays whole, counted from the clean slab and the free adsorbate, and is negative for binding. A member that reacted in every start, or in effect in its lowest structure, is missing. Reactions weren't searched for and no barrier was calculated, so a member with no remark on a lower product may be only metastable too. Members can also differ in their cell, as each one's coverage shows, and unlike surfaces in their slab's thickness and in how fully they're ended."], "members": [{"member": "SiH4", "note": "0.7 per nm²; no bond to the surface; its class is unchecked against measurements", "r²SCAN+rVV10": -0.17, "rev-vdW-DF2": -0.17, "RPBE-D3": -0.19, "HSE06-D3": -0.24, "ωB97M-V": -0.2}, {"member": "SiH3(NMe2)", "note": "0.7 per nm²; no bond to the surface; its class is unchecked against measurements", "r²SCAN+rVV10": -0.43, "rev-vdW-DF2": -0.39, "RPBE-D3": -0.42, "HSE06-D3": -0.5, "ωB97M-V": -0.49}, {"member": "SiH(NMe2)3", "note": "0.7 per nm²; no bond to the surface; its class is unchecked against measurements", "r²SCAN+rVV10": -0.54, "rev-vdW-DF2": -0.47, "RPBE-D3": -0.56, "HSE06-D3": -0.64, "ωB97M-V": -0.61}], "agreement": {"margin": 0.05, "all methods": {"on_each_member's_sign": {"agree": 3, "disagree": 0}, "on_each_pair's_order": {"agree": 3, "disagree": 0}}, "rev-vdW-DF2 against r²SCAN+rVV10": {"on_each_member's_sign": {"agree": 3, "disagree": 0}, "on_each_pair's_order": {"agree": 3, "disagree": 0}, "mean_difference": 0.0367, "mean_absolute_difference_as_percent_of_the_mean_size": 9.6, "mean_absolute_difference_in_changes_between_members_as_percent_of_their_mean_size": 18.9}, "RPBE-D3 against r²SCAN+rVV10": {"on_each_member's_sign": {"agree": 3, "disagree": 0}, "on_each_pair's_order": {"agree": 3, "disagree": 0}, "mean_difference": -0.01, "mean_absolute_difference_as_percent_of_the_mean_size": 4.4, "mean_absolute_difference_in_changes_between_members_as_percent_of_their_mean_size": 8.1}, "HSE06-D3 against r²SCAN+rVV10": {"on_each_member's_sign": {"agree": 3, "disagree": 0}, "on_each_pair's_order": {"agree": 3, "disagree": 0}, "mean_difference": -0.08, "mean_absolute_difference_as_percent_of_the_mean_size": 21.1, "mean_absolute_difference_in_changes_between_members_as_percent_of_their_mean_size": 8.1}, "ωB97M-V against r²SCAN+rVV10": {"on_each_member's_sign": {"agree": 3, "disagree": 0}, "on_each_pair's_order": {"agree": 3, "disagree": 0}, "mean_difference": -0.0533, "mean_absolute_difference_as_percent_of_the_mean_size": 14.0, "mean_absolute_difference_in_changes_between_members_as_percent_of_their_mean_size": 10.8}}}]}